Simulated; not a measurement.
{"material": "amorphous Si₇₁La₂₁Ti₈ oxide", "family": "silicate, aluminate and oxynitride glasses", "design": {"Al": 0, "Mg": 0, "Sr": 0, "La": 21, "Y": 0, "Sc": 0, "Ta": 0, "Ti": 8, "nitrogen": 0}, "nominal_atomic_percent": {"Si": 24.52, "La": 7.25, "Ti": 2.76, "O": 65.46}, "method": "One small cell of this glass, which a learned potential quenched from the melt. r²SCAN in the DFT code relaxed the atoms without spin, in a cell whose volume the potential had set, and HSE06 was run on the result. A gap lies between a cell's highest filled and lowest empty levels at Γ, so tail and defect states count. The formation energy is from the elements' crystals and O₂ and N₂ molecules, with no correction. The quench is many orders of magnitude faster than any real melt's, and the glass has no hydrogen or pores, so a deposited film may be denser or lighter. This composition may crystallise or unmix when it is really melted.", "check_against_measurements": "None of these values has been checked against measurements.", "atoms_in_the_cell": {"La": 6, "O": 53, "Si": 20, "Ti": 2}, "shows_crystalline_order": false, "formation_energy_ev_per_atom": -3.115, "r2scan_gap_ev": 4.011, "hse06_gap_ev": 5.428, "relaxation": {"converged": true, "steps": 10, "energy_change_ev": -0.147, "largest_force_left_ev_per_angstrom": 0.058}, "structure_from_the_learned_potential": {"cubic_cell_side_angstrom": 10.711, "positions_angstrom": {"La": [[3.069, 2.525, 10.029], [2.385, 9.344, 0.407], [4.56, 0.192, 6.111], [4.44, 5.132, 6.294], [0.77, 6.242, 8.73], [7.685, 5.92, 4.54]], "O": [[6.221, 7.607, 2.739], [0.237, 0.487, 4.307], [3.769, 8.101, 3.431], [6.804, 0.717, 7.306], [5.559, 6.844, 5.031], [0.93, 3.908, 5.169], [0.796, 4.89, 0.536], [2.614, 7.115, 0.954], [4.097, 0.542, 0.409], [9.539, 1.61, 9.056], [3.386, 3.693, 1.682], [6.694, 0.015, 1.553], [5.412, 5.003, 8.731], [4.432, 7.398, 9.166], [5.437, 6.274, 0.53], [5.186, 8.935, 0.623], [7.767, 6.014, 9.466], [1.049, 1.375, 10.554], [8.801, 10.265, 3.041], [1.811, 5.479, 3.116], [4.589, 1.655, 8.346], [6.943, 2.829, 8.916], [10.334, 6.112, 4.498], [3.286, 5.058, 10.158], [3.792, 3.812, 4.465], [1.606, 7.845, 4.844], [0.497, 2.597, 7.424], [9.712, 3.054, 0.509], [8.96, 5.565, 1.119], [2.443, 1.818, 3.213], [2.697, 3.823, 7.313], [7.065, 5.055, 6.627], [7.636, 7.802, 0.603], [2.204, 1.638, 5.782], [1.992, 8.341, 9.029], [6.337, 0.278, 9.781], [2.888, 6.665, 7.244], [7.839, 1.99, 2.631], [5.637, 9.498, 4.688], [8.719, 2.431, 6.608], [9.333, 4.251, 8.334], [10.299, 4.124, 2.852], [10.622, 7.159, 6.866], [2.673, 10.226, 4.551], [9.873, 8.66, 4.745], [3.886, 9.256, 7.363], [9.246, 0.581, 0.747], [6.689, 1.737, 4.997], [1.538, 9.234, 2.476], [5.127, 2.148, 2.958], [10.036, 7.267, 10.103], [8.699, 0.037, 5.61], [6.812, 4.11, 3.757]], "Si": [[1.798, 0.892, 4.371], [10.145, 1.618, 10.581], [6.167, 1.448, 8.667], [5.281, 8.096, 4.028], [8.647, 6.701, 10.644], [2.35, 8.784, 3.765], [6.108, 7.653, 1.103], [8.161, 0.548, 1.947], [9.679, 2.742, 7.896], [1.635, 3.076, 6.393], [10.106, 4.413, 1.244], [5.56, 10.54, 0.43], [3.69, 2.951, 3.119], [7.782, 1.242, 6.104], [9.628, 10.217, 4.402], [0.57, 4.877, 3.916], [4.648, 5.925, 9.83], [0.118, 7.484, 5.331], [6.607, 2.542, 3.537], [3.303, 7.972, 8.106]], "Ti": [[2.435, 5.425, 1.331], [7.34, 4.625, 8.361]]}}, "structure_relaxed_by_dft": {"cubic_cell_side_angstrom": 10.711, "positions_angstrom": {"La": [[3.092, 2.527, 10.054], [2.364, 9.306, 0.403], [4.527, 0.178, 6.148], [4.438, 5.119, 6.311], [0.668, 6.212, 8.66], [7.708, 5.902, 4.613]], "O": [[6.188, 7.657, 2.735], [0.228, 0.45, 4.244], [3.756, 8.056, 3.539], [6.793, 0.744, 7.275], [5.627, 6.872, 5.067], [0.943, 3.98, 5.198], [0.816, 4.944, 0.551], [2.733, 7.106, 1.007], [4.098, 0.517, 0.393], [9.561, 1.622, 9.05], [3.396, 3.665, 1.695], [6.673, 0.031, 1.547], [5.405, 4.995, 8.757], [4.393, 7.383, 9.154], [5.456, 6.287, 0.517], [5.224, 8.935, 0.556], [7.759, 6.07, 9.443], [1.058, 1.304, 10.538], [8.776, 10.249, 2.999], [1.85, 5.468, 3.114], [4.612, 1.677, 8.371], [6.986, 2.837, 8.909], [10.336, 6.136, 4.43], [3.299, 5.04, 10.187], [3.802, 3.747, 4.494], [1.569, 7.887, 4.916], [0.5, 2.743, 7.477], [9.801, 3.051, 0.494], [8.957, 5.519, 1.077], [2.467, 1.778, 3.213], [2.771, 3.753, 7.29], [7.037, 5.005, 6.656], [7.666, 7.783, 0.653], [2.104, 1.629, 5.777], [1.946, 8.263, 9.042], [6.37, 0.302, 9.768], [2.849, 6.629, 7.224], [7.857, 1.995, 2.614], [5.62, 9.526, 4.706], [8.749, 2.443, 6.617], [9.31, 4.278, 8.384], [10.329, 4.124, 2.847], [10.466, 7.122, 6.808], [2.676, 10.225, 4.57], [9.814, 8.657, 4.714], [3.804, 9.236, 7.363], [9.235, 0.587, 0.718], [6.713, 1.802, 4.995], [1.547, 9.185, 2.498], [5.16, 2.159, 2.948], [10.035, 7.269, 10.119], [8.695, 0.077, 5.567], [6.849, 4.133, 3.728]], "Si": [[1.782, 0.871, 4.359], [10.17, 1.605, 10.565], [6.193, 1.466, 8.654], [5.291, 8.107, 4.065], [8.652, 6.695, 10.647], [2.343, 8.772, 3.805], [6.118, 7.661, 1.1], [8.15, 0.554, 1.916], [9.665, 2.779, 7.924], [1.641, 3.092, 6.389], [10.136, 4.416, 1.243], [5.571, 10.543, 0.387], [3.7, 2.925, 3.124], [7.787, 1.276, 6.094], [9.601, 10.219, 4.362], [0.592, 4.895, 3.903], [4.638, 5.932, 9.838], [0.066, 7.489, 5.31], [6.63, 2.564, 3.522], [3.248, 7.929, 8.101]], "Ti": [[2.458, 5.439, 1.324], [7.319, 4.651, 8.4]]}}, "run_times": ["a learned potential's quench at 7 K/ps in LAMMPS, 4 melts to a run, 4 runs (397 to 402 atoms): 3,280 to 4,362 s each on 4 vCPUs (AMD EPYC).", "a learned potential's quench of 6 small cells in LAMMPS (81 atoms): 201 s on 4 vCPUs (AMD EPYC).", "r²SCAN relaxation, 6 runs (81 atoms): 50 to 70 s each on 16 vCPUs (AMD EPYC, Intel Xeon).", "r²SCAN single point, 6 runs (81 atoms): 11 to 20 s each on 16 vCPUs (AMD EPYC, Intel Xeon).", "HSE06 single point, 6 runs (81 atoms): 19 to 30 s each on 16 vCPUs (AMD EPYC)."]}